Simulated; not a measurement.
{"material": "P4₂/mnm GeO₂(100) on P-3m1 GeSb₄Te₇(0001)", "family": "junctions of semiconductors and insulators", "design": {"substrate": "GeSb4Te7", "film": "GeO2", "fit": 1}, "method": "Our DFT code. r²SCAN+rVV10 with PAW at 480 eV and a dipole correction, on two stoichiometric slabs that meet at one interface, in vacuum. A metal's slab is about 12 Å thick, and another's about 18 to 22 Å, or less in the densest crystals. The learned potential PET-MAD, with D3, thins the strained film, relaxes each slab's far face, and searches the placings of a few stored endings. It moves a magnetic metal, and some other magnets, only as a whole, and those thin as a usual metal does. For up to three pairs of endings, DFT then relaxes up to 6 Å on each side of the interface, with the rest of the film rigid, and the same atoms of each slab alone. The values are those of the pair with the highest work of separation less the cost of its two cuts, which is the potential's less what the bare slabs gain in DFT. Band edges are the unstrained bulk crystals' in HSE06, plus spin–orbit shifts from r²SCAN in VASP where an element is as heavy as Cu (in a magnet, only with Se, Br, Te or I). They are lined up by the atoms' potentials in each slab's middle, and followed to the interface along any field there. Where a metal's carriers enter r²SCAN's own bands, they are read just behind the relaxed atoms. The crystals were relaxed once beforehand in VASP's r²SCAN+rVV10, and PET-MAD ranked their faces.", "check_against_measurements": {"summary": "The valence offsets were compared with published measurements on 103 pairs, whatever face was measured, and the conduction offsets on 40, many of them derived from measured gaps. They were 0.91 and 0.93 eV off (root mean square). Half of the valence offsets were within 0.38 eV, but 19 missed by over 1 eV, and the worst by 3.9 eV. Sorted afterwards, those with a face that is said to be made neutral by a partly filled plane, or with a warning of a field, did no better than predicting no change, and those with a gap of over 6 eV were about 1.2 eV off. The work and the dipole are unchecked. About a fifth of the library was added after this comparison: most of its magnets, ordered alloys and semimetals, every crystal of over 24 atoms, and those with Pr, Nd or a noble gas.", "properties": {"valence offset": {"bar": "missed, with a mean error in a change of 0.92 eV, against a bar of 0.35 and 1.76 for predicting no change", "least_change_taken_as_resolved": "0.95 eV"}, "conduction offset": {"bar": "missed, with a mean error in a change of 0.70 eV, against a bar of 0.35 and 1.42 for predicting no change", "least_change_taken_as_resolved": "0.95 eV"}}}, "no_result": "The band edges of bulk GeSb₄Te₇ couldn't be calculated, so no DFT was run on the interface. The electrons did not reach self-consistency.", "run_times": ["structure search with the learned potential PET-MAD and D3 (168 atoms): 477 s on 16 vCPUs (AMD EPYC).", "r²SCAN+rVV10 potentials and edges of a bulk crystal in our DFT code, 2 runs (6 to 12 atoms): 4 to 17 s each on 16 vCPUs (AMD EPYC).", "HSE06 band edges of a bulk crystal in our DFT code, 2 runs (6 to 12 atoms): 5 to 36 s each on 16 vCPUs (AMD EPYC)."]}